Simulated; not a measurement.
{"formula": "Y5AgSn3", "space_group": "P6_3/mcm", "property": "a calculation that gave no result", "of": {"calculation": "the spins' linear response", "settings": {"transition": "Curie", "functional": "r2SCAN"}}, "method": {"name": "the spins' linear response, for the crystal as relaxed in r²SCAN", "program": "dft"}, "caution": "The crystal's structure or ground state is in some doubt; see the notes after the results.", "structure": {"cell": {"a": 9.177, "c": 6.637}, "sites": [["Y", "4d", "1/3", "2/3", 0], ["Y", "6g", 0.2717, 0, 0.25], ["Ag", "2b", 0, 0, 0], ["Sn", "6g", 0.6173, 0, 0.25]], "relaxed_in": "r²SCAN", "starting_structure": "a guess, made by putting other elements into another crystal's structure, and relaxing or resizing it with learned potentials"}, "ground_state": {"method": "r²SCAN", "program": "dft", "energy_above_hull_meV_per_atom": 18, "magnetic_order": "ferromagnetic", "kind_of_order_is_decided_in_this_method": false}, "notes_on_the_results": {"notes": ["The calculation in r²SCAN gave no ordering temperature. On the response's finer mesh some of its spins lose over half of their moment, which makes it another magnetic state, so there are no values.", "The remaining notes are on the crystal's structure and ground state.", "The magnetic order is undecided, since the lowest states are too close to rank with confidence. DFT often gives a metal weak moments that the real one lacks, so this one's may not be real."]}, "run_times": {"this_calculation": ["r²SCAN single point (18 atoms, 36 k-points, spin-polarised, light settings): 41 s on 4 vCPUs (Intel Xeon).", "r²SCAN single point with exchange couplings (18 atoms, 288 k-points, spin-polarised): 70 min on 16 vCPUs (AMD EPYC).", "Together these used 19 vCPU-hours."]}}